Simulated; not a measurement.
{"series": "Pairs of B on a site of Si with a defect on a site of Hf in zircon-type HfSiO4, at the charge -2", "what_changes": "the partner", "about": "These values are gathered from the members' own records, and the series may have further members that aren't given here. A pair of members is compared in the methods that have both. The methods disagree on it if two put it in opposite orders, each by more than any stated margin, and it's otherwise too close to tell if one is within that margin. Signs are counted likewise. A percentage is null where the mean size is within the margin. Agreement between methods doesn't show that they're right.", "quantities": [{"quantity": "the relaxation volume with the Fermi level tied to the valence band's edge, in Å³", "methods_and_checks": ["Plane-wave PAW DFT, from supercells' stresses, with each method on its own lattice. Against measurements, and as a share of their mean size, HSE06 missed the volumes of 12 dopants in Si, Ge, GaAs and diamond by 20% on average, the pressure shifts of 16 levels in Si, Ge, GaAs and InP by 19%, and the traceless dipoles of 6 defects in Si and diamond by 26%, with every clear sign right. Most of those levels' shifts are largely the band's own. No other host was checked, and so no oxide or nitride."], "members": [{"member": "La on a site of Hf", "note": "In the search this pair lay above its separated parts at every Fermi level, so it isn't bound, and would last only while they can't move.", "HSE06": 11.8, "DD-r²SCAN": 11.9, "r²SCAN": 12.1}, {"member": "Si on a site of Hf", "HSE06": -2.3, "DD-r²SCAN": -2.6, "r²SCAN": -2.8}, {"member": "Ti on a site of Hf", "note": "In the search this pair lay above its separated parts at every Fermi level, so it isn't bound, and would last only while they can't move.", "HSE06": -5.8, "DD-r²SCAN": -5.8, "r²SCAN": -5.7}, {"member": "Y on a site of Hf", "note": "In the search this pair lay above its separated parts at every Fermi level, so it isn't bound, and would last only while they can't move.", "HSE06": 3.2, "DD-r²SCAN": 3.3, "r²SCAN": 3.4}], "agreement": {"margin": 0.7, "all methods": {"on_each_member's_sign": {"agree": 4, "disagree": 0}, "on_each_pair's_order": {"agree": 6, "disagree": 0}}, "DD-r²SCAN against HSE06": {"on_each_member's_sign": {"agree": 4, "disagree": 0}, "on_each_pair's_order": {"agree": 6, "disagree": 0}, "mean_difference": -0.025, "mean_absolute_difference_as_percent_of_the_mean_size": 2.2, "mean_absolute_difference_in_changes_between_members_as_percent_of_their_mean_size": 2.2}, "r²SCAN against HSE06": {"on_each_member's_sign": {"agree": 4, "disagree": 0}, "on_each_pair's_order": {"agree": 6, "disagree": 0}, "mean_difference": 0.025, "mean_absolute_difference_as_percent_of_the_mean_size": 4.8, "mean_absolute_difference_in_changes_between_members_as_percent_of_their_mean_size": 4.3}}}]}